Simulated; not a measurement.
{"material": "amorphous Ga₁₀Ge₅Sb₅Te₈₀", "family": "chalcogenide glasses", "design": {"Ge": 5, "As": 0, "Sb": 5, "Si": 0, "Ga": 10, "chalcogens": {"Te": 100}}, "nominal_atomic_percent": {"Ga": 10, "Ge": 5, "Sb": 5, "Te": 80.0}, "method": "One small cell of this glass, which a learned potential quenched from the melt. r²SCAN-D3 in the DFT code relaxed the atoms without spin, in a cell whose volume the potential had set, and HSE06 was run on the result. A gap lies between a cell's highest filled and lowest empty levels at Γ. The gap without tail states leaves about four orbitals per hundred atoms out of each band. The formation energy is from the elements' crystals, with no correction. The quench is many orders of magnitude faster than any real melt's, and the glass has no hydrogen or pores, so a deposited film may be denser or lighter. This composition may crystallise or unmix when it is really melted. In tests r²SCAN-D3 lowered the potential's resting cells by 20 to 75 meV/atom, so the potential's structures are approximate.", "check_against_measurements": "None of these values has been checked against measurements.", "atoms_in_the_cell": {"Ga": 8, "Ge": 4, "Sb": 4, "Te": 64}, "shows_crystalline_order": false, "formation_energy_ev_per_atom": -0.017, "r2scan_gap_ev": 0.367, "r2scan_gap_without_tail_states_ev": 0.881, "hse06_gap_ev": 0.643, "hse06_gap_without_tail_states_ev": 1.201, "relaxation": {"converged": true, "steps": 38, "energy_change_ev": -4.712, "largest_force_left_ev_per_angstrom": 0.04}, "structure_from_the_learned_potential": {"cubic_cell_side_angstrom": 14.128, "positions_angstrom": {"Ga": [[6.724, 4.479, 7.743], [6.773, 0.766, 6.586], [12.033, 4.062, 7.192], [0.379, 1.498, 8.41], [4.153, 2.778, 9.097], [8.735, 13.64, 0.341], [8.438, 5.063, 13.298], [0.17, 12.755, 0.071]], "Ge": [[9.559, 13.372, 4.183], [1.038, 9.907, 6.769], [10.805, 13.588, 7.526], [2.841, 8.701, 1.966]], "Sb": [[2.242, 12.724, 3.609], [4.861, 6.834, 12.668], [2.753, 9.458, 10.014], [5.97, 10.512, 13.585]], "Te": [[3.965, 2.554, 11.673], [1.109, 12.482, 6.208], [14.02, 11.742, 2.474], [2.846, 1.146, 7.605], [5.454, 2.87, 0.985], [12.889, 5.371, 13.07], [9.306, 1.22, 5.927], [0.865, 7.203, 13.326], [10.43, 3.521, 9.233], [0.675, 6.141, 5.156], [6.924, 4.38, 5.135], [5.396, 2.133, 4.811], [6.076, 8.989, 11.138], [9.453, 7.476, 13.139], [12.842, 0.745, 13.677], [6.334, 13.445, 1.489], [11.324, 11.898, 5.362], [3.719, 10.309, 3.813], [3.352, 4.702, 0.573], [5.702, 13.064, 12.354], [6.767, 2.054, 8.917], [13.653, 13.394, 9.57], [6.49, 8.13, 4.257], [4.389, 6.644, 2.434], [7.921, 8.337, 1.852], [0.046, 5.454, 7.891], [13.499, 8.839, 4.96], [11.496, 10.37, 0.29], [7.065, 8.316, 7.989], [2.627, 3.949, 4.92], [8.332, 1.285, 12.552], [8.622, 6.064, 8.705], [10.284, 3.202, 13.009], [11.189, 6.028, 3.155], [11.805, 3.384, 2.774], [3.425, 8.958, 7.322], [10.663, 0.086, 1.975], [0.102, 3.756, 1.505], [0.31, 3.476, 10.133], [5.854, 12.456, 6.485], [10.143, 9.543, 3.011], [7.224, 12.134, 3.805], [8.809, 9.032, 5.823], [14.099, 9.473, 9.125], [2.627, 6.381, 10.928], [1.55, 2.074, 3.238], [7.529, 4.535, 1.606], [0.357, 7.885, 2.01], [9.242, 11.397, 13.111], [3.145, 9.842, 13.746], [10.398, 5.629, 5.788], [11.287, 0.801, 10.025], [11.427, 9.076, 7.579], [10.278, 10.138, 9.901], [1.356, 1.553, 12.353], [4.264, 5.254, 8.285], [2.66, 12.396, 9.806], [2.586, 13.739, 14.059], [5.438, 12.461, 9.57], [6.476, 4.779, 11.568], [13.451, 10.987, 12.465], [13.029, 1.843, 6.259], [8.826, 12.181, 8.771], [11.461, 7.026, 11.274]]}}, "structure_relaxed_by_dft": {"cubic_cell_side_angstrom": 14.128, "positions_angstrom": {"Ga": [[6.799, 4.247, 7.457], [6.56, 0.733, 6.311], [11.948, 4.095, 6.708], [0.311, 1.667, 7.999], [4.221, 2.699, 9.097], [8.484, 13.565, 0.202], [8.443, 4.707, 13.131], [0.302, 13.181, 0.692]], "Ge": [[9.607, 13.329, 3.947], [0.928, 9.822, 7.371], [10.061, 13.377, 7.224], [2.731, 8.6, 2.114]], "Sb": [[2.072, 12.31, 4.016], [4.904, 6.85, 12.816], [3.095, 9.493, 10.366], [6.18, 10.407, 13.685]], "Te": [[4.332, 2.622, 11.723], [0.91, 12.34, 6.579], [13.882, 11.592, 2.663], [2.9, 0.973, 7.574], [5.517, 2.766, 0.988], [13.249, 5.226, 13.062], [9.111, 1.193, 5.65], [0.951, 7.202, 13.576], [10.501, 3.285, 8.747], [0.991, 6.138, 5.738], [7.093, 4.234, 4.884], [5.245, 2.185, 4.658], [6.265, 8.864, 11.264], [9.463, 7.112, 13.041], [12.92, 0.993, 13.982], [6.242, 13.395, 1.611], [11.594, 12.285, 5.313], [3.541, 9.857, 4.222], [3.434, 4.747, 0.733], [5.447, 12.917, 12.434], [6.782, 1.869, 8.679], [13.69, 13.772, 9.521], [7.135, 8.043, 5.07], [4.469, 6.627, 2.515], [7.301, 8.189, 1.742], [13.668, 5.702, 8.121], [13.096, 8.768, 5.892], [12.244, 10.423, 13.403], [7.099, 8.13, 7.881], [2.766, 4.002, 5.722], [8.15, 0.943, 12.243], [8.478, 5.792, 8.72], [10.091, 2.892, 12.384], [10.968, 6.126, 2.893], [11.673, 3.579, 2.178], [3.453, 9.153, 7.518], [10.443, 0.186, 1.733], [0.313, 4.119, 2.332], [0.675, 3.697, 9.583], [5.754, 12.426, 6.031], [9.49, 10.006, 1.96], [7.442, 11.66, 3.717], [9.39, 9.724, 5.039], [0.193, 9.525, 9.797], [2.725, 6.736, 11.029], [1.222, 1.727, 3.305], [7.708, 4.263, 1.464], [0.283, 7.74, 2.271], [9.096, 11.103, 13.312], [3.142, 9.992, 13.966], [10.268, 5.743, 5.569], [11.009, 0.568, 9.378], [11.257, 8.517, 7.966], [10.667, 10.739, 9.513], [1.272, 2.135, 13.086], [4.25, 5.056, 7.899], [2.707, 13.649, 9.987], [2.556, 0.565, 0.861], [5.251, 12.482, 9.678], [6.262, 4.697, 11.419], [0.483, 11.551, 12.772], [13.166, 2.013, 5.761], [8.371, 11.61, 8.183], [11.532, 6.491, 11.331]]}}, "run_times": ["a learned potential's quench at 0.5 K/ps in LAMMPS, 4 melts to a run, 4 runs (400 atoms): 4,066 to 5,079 s each on 4 vCPUs (Intel Xeon).", "a learned potential's quench of 6 small cells in LAMMPS (80 atoms): 206 s on 4 vCPUs (AMD EPYC).", "r²SCAN-D3 relaxation, 6 runs (80 atoms): 283 to 1,072 s each on 16 vCPUs (AMD EPYC, Intel Xeon).", "r²SCAN-D3 single point, 6 runs (80 atoms): 10 to 24 s each on 16 vCPUs (AMD EPYC, Intel Xeon).", "HSE06 single point, 6 runs (80 atoms): 31 to 56 s each on 16 vCPUs (AMD EPYC, Intel Xeon)."]}